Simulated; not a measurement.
{"material": "amorphous Si₆₇Y₁₂Al₁₁La₁₀ oxynitride with 11% N", "family": "silicate, aluminate and oxynitride glasses", "design": {"Al": 11, "Mg": 0, "Sr": 0, "La": 10, "Y": 12, "Sc": 0, "Ta": 0, "Ti": 0, "nitrogen": 11}, "nominal_atomic_percent": {"Si": 24.46, "Y": 4.38, "Al": 4.02, "La": 3.65, "O": 56.51, "N": 6.98}, "method": "One small cell of this glass, which a learned potential quenched from the melt. r²SCAN in the DFT code relaxed the atoms without spin, in a cell whose volume the potential had set, and HSE06 was run on the result. A gap lies between a cell's highest filled and lowest empty levels at Γ, so tail and defect states count. The formation energy is from the elements' crystals and O₂ and N₂ molecules, with no correction. The quench is many orders of magnitude faster than any real melt's, and the glass has no hydrogen or pores, so a deposited film may be denser or lighter. This composition may crystallise, unmix or lose nitrogen when it is really melted.", "check_against_measurements": "None of these values has been checked against measurements.", "atoms_in_the_cell": {"Al": 3, "La": 3, "N": 5, "O": 44, "Si": 19, "Y": 3}, "shows_crystalline_order": false, "formation_energy_ev_per_atom": -2.875, "r2scan_gap_ev": 3.579, "hse06_gap_ev": 4.809, "relaxation": {"converged": true, "steps": 7, "energy_change_ev": -0.126, "largest_force_left_ev_per_angstrom": 0.072}, "structure_from_the_learned_potential": {"cubic_cell_side_angstrom": 10.234, "positions_angstrom": {"Al": [[8.568, 8.761, 2.851], [6.129, 6.037, 9.011], [4.761, 3.839, 9.58]], "La": [[2.715, 6.352, 8.532], [6.175, 1.38, 6.122], [8.812, 4.05, 8.278]], "N": [[2.631, 0.132, 0.607], [1.193, 6.196, 4.833], [9.779, 8.543, 4.253], [4.509, 5.632, 10.084], [5.233, 3.807, 5.576]], "O": [[9.317, 7.952, 1.484], [3.635, 5.268, 3.766], [7.917, 9.146, 7.389], [1.492, 10.15, 3.553], [7.084, 7.858, 3.101], [3.001, 7.724, 3.128], [7.196, 2.048, 3.765], [2.493, 4.305, 6.315], [1.199, 9.991, 6.103], [9.183, 7.851, 9.178], [4.832, 9.37, 6.278], [3.659, 2.371, 0.141], [6.334, 7.274, 5.564], [3.623, 7.164, 5.664], [1.11, 3.51, 4.235], [10.059, 4.365, 6.447], [8.588, 6.203, 4.554], [9.282, 5.61, 0.272], [7.033, 6.821, 0.238], [2.437, 0.78, 8.21], [3.662, 1.786, 5.944], [5.502, 0.493, 4.115], [5.018, 0.515, 9.219], [9.505, 1.021, 4.694], [7.627, 6.306, 7.895], [5.224, 3.29, 2.864], [6.497, 4.212, 9.086], [0.797, 4.766, 1.938], [1.058, 4.668, 9.336], [8.031, 1.618, 7.679], [7.58, 0.046, 9.748], [1.54, 6.829, 0.498], [1.602, 2.352, 1.903], [9.727, 7.302, 6.66], [5.523, 8.942, 0.824], [3.836, 1.302, 2.751], [6.137, 5.582, 3.533], [9.409, 2.757, 2.625], [4.099, 3.352, 8.041], [8.594, 0.192, 2.435], [10.081, 0.107, 8.402], [5.064, 7.087, 7.852], [6.105, 1.232, 1.393], [1.862, 8.453, 8.224]], "Si": [[7.071, 6.711, 4.257], [5.011, 7.781, 6.374], [8.631, 7.113, 0.275], [5.623, 1.662, 2.912], [8.538, 7.638, 7.698], [0.666, 3.36, 2.708], [1.089, 4.545, 5.484], [2.828, 6.597, 4.316], [5.046, 4.401, 4.033], [2.909, 1.566, 1.477], [6.084, 0.076, 0.225], [9.923, 7.055, 5.055], [0.698, 5.437, 0.472], [1.307, 9.882, 7.782], [3.423, 0.821, 9.497], [8.44, 0.188, 8.355], [0.323, 9.99, 4.684], [3.841, 3.341, 6.443], [8.66, 1.508, 3.338]], "Y": [[5.184, 7.006, 1.579], [3.429, 0.043, 4.704], [1.508, 8.715, 1.688]]}}, "structure_relaxed_by_dft": {"cubic_cell_side_angstrom": 10.234, "positions_angstrom": {"Al": [[8.557, 8.769, 2.839], [6.133, 6.037, 8.959], [4.791, 3.866, 9.577]], "La": [[2.708, 6.3, 8.502], [6.198, 1.359, 6.12], [8.84, 4.036, 8.34]], "N": [[2.621, 0.107, 0.626], [1.187, 6.167, 4.835], [9.808, 8.545, 4.218], [4.527, 5.65, 10.063], [5.224, 3.849, 5.584]], "O": [[9.31, 7.979, 1.462], [3.633, 5.272, 3.75], [7.938, 9.146, 7.4], [1.485, 10.207, 3.563], [7.084, 7.857, 3.098], [2.943, 7.719, 3.124], [7.193, 2.059, 3.742], [2.501, 4.339, 6.31], [1.17, 10.001, 6.115], [9.22, 7.825, 9.157], [4.836, 9.372, 6.269], [3.672, 2.333, 0.133], [6.336, 7.278, 5.551], [3.621, 7.162, 5.633], [1.129, 3.478, 4.255], [10.067, 4.345, 6.466], [8.591, 6.204, 4.538], [9.27, 5.61, 0.304], [7.044, 6.849, 0.186], [2.439, 0.763, 8.224], [3.678, 1.813, 5.985], [5.504, 0.498, 4.11], [5.005, 0.47, 9.232], [9.47, 1.014, 4.707], [7.638, 6.3, 7.867], [5.226, 3.301, 2.864], [6.518, 4.212, 9.072], [0.801, 4.784, 1.971], [1.023, 4.626, 9.377], [8.025, 1.606, 7.733], [7.567, 10.229, 9.77], [1.511, 6.828, 0.496], [1.614, 2.373, 1.881], [9.727, 7.32, 6.629], [5.504, 8.946, 0.874], [3.852, 1.327, 2.75], [6.136, 5.591, 3.514], [9.427, 2.751, 2.631], [4.087, 3.442, 8.047], [8.6, 0.201, 2.425], [10.082, 0.104, 8.444], [5.052, 7.068, 7.817], [6.103, 1.235, 1.388], [1.848, 8.436, 8.187]], "Si": [[7.073, 6.707, 4.246], [5.0, 7.776, 6.354], [8.639, 7.117, 0.259], [5.62, 1.67, 2.912], [8.552, 7.629, 7.687], [0.682, 3.363, 2.713], [1.091, 4.529, 5.496], [2.817, 6.588, 4.304], [5.045, 4.41, 4.031], [2.906, 1.551, 1.477], [6.071, 0.061, 0.241], [9.931, 7.053, 5.03], [0.683, 5.432, 0.493], [1.301, 9.873, 7.794], [3.416, 0.796, 9.512], [8.439, 0.176, 8.385], [0.322, 10.013, 4.686], [3.851, 3.376, 6.453], [8.655, 1.517, 3.343]], "Y": [[5.239, 6.974, 1.551], [3.42, 0.102, 4.721], [1.466, 8.693, 1.722]]}}, "run_times": ["a learned potential's quench at 7 K/ps in LAMMPS, 4 melts to a run, 4 runs (400 atoms): 3,786 to 3,868 s each on 4 vCPUs (AMD EPYC).", "a learned potential's quench of 6 small cells in LAMMPS (82 atoms): 195 s on 4 vCPUs (AMD EPYC).", "r²SCAN relaxation, 6 runs (77 to 82 atoms): 39 to 63 s each on 16 vCPUs (Intel Xeon).", "r²SCAN single point, 6 runs (77 to 82 atoms): 9 to 17 s each on 16 vCPUs (Intel Xeon).", "HSE06 single point, 6 runs (77 to 82 atoms): 22 to 28 s each on 16 vCPUs (Intel Xeon)."]}